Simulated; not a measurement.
{"property": "wetting of a surface by a metal: the energies of its first pseudomorphic layers", "metal": "Pt", "substrate": "V(100)", "series": ["Whole layers on V(100), by the metal", "Whole layers of Pt, by the substrate"], "slab": "The slab was cut from the bulk crystal, and its lowest 2 atoms are held. Its cell has 10 atoms.", "method": "Plane-wave PAW DFT, with a dipole correction, a 16×16 k-mesh shifted off Γ and 0.15 eV of Gaussian smearing, from which the energies are extrapolated to none. r²SCAN+rVV10 (cutoff 570 eV) chose the structures. PBEsol (420 eV), rev-vdW-DF2 (420 eV) and RPBE (420 eV) relaxed those again wherever they give a value, with no wider search. Each of these has its own lattice constant. In the DFT code each final energy had a search for lower electronic states with collinear spins, which doesn't try every magnetic order. There is no spin–orbit, zero-point or thermal term, and no vibrations were calculated. The free atom is in each method's lowest state, which needn't be the real atom's.", "search": "Each layer has one atom in the face's smallest cell. It was relaxed from each deep hollow of the best stack so far. Each method then relaxed the best again from a shifted start with no symmetry, while the other places may be saddles. The buried layer began as the first, with its atom and the substrate's top one swapped. The face's smallest cell allows nothing with a longer period, such as a slightly denser or looser layer, a dislocation, a ripple, or an alloy or antiferromagnetic order within a layer, any of which could lie lower. The clean face is unreconstructed too, which favours wetting where the real one reconstructs.", "definitions": "A layer's energy is the best stack's with it less the best without it, for each atom, over the unstrained bulk metal. If the first is negative, a whole layer is lower than large islands on this bare surface, so the metal wets it in equilibrium. If it's positive, this pseudomorphic layer alone doesn't wet.", "known_errors": "This method missed our own mark against measurements. In r²SCAN+rVV10 the first layer's sign gave the observed growth in 29 of 35 pairs, and wrongly said 'wets' in 1 and 'does not wet' in 5, while guessing that metals alone are wetted gets 29. Most of the latter misses are cobalt's. Real growth needn't be in equilibrium, and no nitride or carbide was among those pairs. On twelve of their own faces, metals' layers, which should be zero, were within 0.04 eV of it (about 1% of their cohesive energies). The smallest cell can hold a layer that isn't stable. Growing a stack layer by layer can miss a lower one. ", "doubts": ["Some of these results are doubtful; see the notes after them."], "layers'_energies_over_the_bulk_metal_eV": {"layer 1": {"r²SCAN+rVV10": -1.49, "PBEsol": -1.43, "rev-vdW-DF2": -1.46, "RPBE": -1.5}, "layer 2": {"r²SCAN+rVV10": 0.29, "PBEsol": 0.32, "rev-vdW-DF2": 0.28, "RPBE": 0.24}, "layer 3": {"r²SCAN+rVV10": 0.22, "PBEsol": 0.18, "rev-vdW-DF2": 0.18, "RPBE": 0.18}}, "agreement_on_the_sign": {"layer 1": "all 4 methods agree", "layer 2": "all 4 methods agree", "layer 3": "all 4 methods agree"}, "first_layer's_change_of_the_surface_energy_J_per_m2": {"r²SCAN+rVV10": -2.69, "PBEsol": -2.61, "rev-vdW-DF2": -2.65, "RPBE": -2.63}, "first_layer's_binding_against_free_atoms_eV": {"r²SCAN+rVV10": 7.6, "PBEsol": 7.84, "rev-vdW-DF2": 7.37, "RPBE": 6.33}, "first_layer_buried_under_the_substrate's_top_layer_over_lying_on_it_eV": {"r²SCAN+rVV10": 0.24, "PBEsol": 0.79, "rev-vdW-DF2": 0.78, "RPBE": 0.67}, "free_atom's_unpaired_electrons": {"r²SCAN+rVV10": 2.0, "PBEsol": 2.0, "rev-vdW-DF2": 2.0, "RPBE": 2.0}, "bulk_metal_cohesive_energy_eV": {"r²SCAN+rVV10": 6.11, "PBEsol": 6.41, "rev-vdW-DF2": 5.9, "RPBE": 4.83}, "in_r²SCAN+rVV10": {"surface_cell_ang": [[2.975, 0.0], [0.0, 2.975]], "bulk_metal": "fcc, with a = 3.926 Å", "principal_strains_of_the_layers_percent": {"against its own fcc (100)": [7.2, 7.2], "against bcc (100) at the same volume per atom": [-4.5, -4.5]}, "clean_slab": {"work_function_eV": 3.85}, "with 1 layer": {"neighbours_beneath_from_the_first_layer_up": ["4 V at 2.55 Å and 1 V at 2.91 Å, and straight above V at a depth of 2.91 Å"], "bader_charges_from_the_first_layer_up_e": [-0.84], "Hirshfeld_moments_from_the_first_layer_up_muB": [0.0], "top_layer's_d_band_centre_within_-10_to_8_eV_of_the_Fermi_level_eV": -3.03, "work_function_eV": 4.98, "atoms_ang": ["V 0.000 0.000 2.000", "V 1.488 1.488 3.488", "V 0.003 0.000 4.963", "V 1.495 1.488 6.479", "V 0.009 0.000 7.952", "V 1.494 1.488 9.435", "V 0.004 0.000 10.924", "V 1.490 1.488 12.438", "V 0.001 0.000 13.879", "V 1.485 1.488 15.342", "Pt 2.973 2.975 16.792"]}, "with 2 layers": {"neighbours_beneath_from_the_first_layer_up": ["4 V at 2.52 Å and 1 V at 2.88 Å, and straight above V at a depth of 2.88 Å", "4 Pt at 2.79 Å and 1 V at 3.22 Å, and straight above V at a depth of 3.22 Å"], "bader_charges_from_the_first_layer_up_e": [-0.73, -0.19], "Hirshfeld_moments_from_the_first_layer_up_muB": [0.0, 0.0], "top_layer's_d_band_centre_within_-10_to_8_eV_of_the_Fermi_level_eV": -1.73, "work_function_eV": 5.67, "atoms_ang": ["V 0.000 0.000 2.000", "V 1.488 1.488 3.488", "V 0.001 0.000 4.962", "V 1.490 1.488 6.480", "V 0.003 0.000 7.954", "V 1.490 1.488 9.435", "V 0.001 0.000 10.933", "V 1.486 1.488 12.432", "V -0.002 0.000 13.873", "V 1.485 1.488 15.366", "Pt 2.973 2.975 16.752", "Pt 4.460 4.463 18.590"]}, "with 3 layers": {"neighbours_beneath_from_the_first_layer_up": ["4 V at 2.55 Å and 1 V at 2.91 Å, and straight above V at a depth of 2.91 Å", "4 Pt at 2.84 Å, and straight above V at a depth of 3.36 Å", "4 Pt at 2.69 Å, and straight above Pt at a depth of 3.59 Å"], "bader_charges_from_the_first_layer_up_e": [-0.78, -0.03, -0.05], "Hirshfeld_moments_from_the_first_layer_up_muB": [0.01, 0.17, 0.25], "top_layer's_d_band_centre_within_-10_to_8_eV_of_the_Fermi_level_eV": -2.03, "work_function_eV": 5.77, "atoms_ang": ["V 0.000 0.000 2.000", "V 1.488 1.488 3.488", "V -0.001 0.000 4.962", "V 1.484 1.488 6.478", "V -0.007 0.000 7.952", "V 1.477 1.488 9.436", "V -0.014 0.000 10.926", "V 1.473 1.488 12.434", "V -0.015 0.000 13.888", "V 1.473 1.488 15.356", "Pt 2.960 2.975 16.796", "Pt 4.448 4.463 18.711", "Pt 5.936 5.950 20.387"]}, "with the buried layer": {"top_atoms_ang": ["V 1.479 1.488 12.419", "V -0.007 0.000 13.814", "Pt 1.481 1.488 15.443", "V 2.969 2.975 17.169"]}}, "notes_on_the_results": {"doubts": ["The program questioned the state or energy of the free atom in PBEsol (fractionally_occupied_shell) and the free atom in rev-vdW-DF2 (fractionally_occupied_shell).", "The clean slab is magnetic in r²SCAN+rVV10 and RPBE, which may be an artefact, and the energies there include whatever of that magnetism the metal quenches."]}, "run_times": ["r²SCAN+rVV10 relaxation of a bulk metal in the DFT code, 2 runs (1 atoms): 10 s each on 8 vCPUs (AMD EPYC).", "r²SCAN+rVV10 relaxation of a clean slab (10 atoms): 377 s on 16 vCPUs (AMD EPYC).", "r²SCAN+rVV10 relaxation of whole layers, with the search for lower states, in the DFT code, 4 runs (11 to 13 atoms): 637 to 734 s each on 8 vCPUs (AMD EPYC).", "r²SCAN+rVV10 relaxation of whole layers from a shifted start, with no symmetry, in the DFT code, 8 runs (11 to 13 atoms): 340 to 886 s each on 8 vCPUs (AMD EPYC).", "PBEsol relaxation of a bulk metal in the DFT code, 2 runs (1 atoms): 7 to 11 s each on 8 vCPUs (AMD EPYC).", "PBEsol relaxation of a clean slab (10 atoms): 21 s on 16 vCPUs (AMD EPYC).", "PBEsol relaxation of whole layers, with the search for lower states, in the DFT code, 4 runs (11 to 13 atoms): 227 to 305 s each on 8 vCPUs (AMD EPYC).", "PBEsol relaxation of whole layers from a shifted start, with no symmetry, in the DFT code, 4 runs (11 to 13 atoms): 91 to 211 s each on 8 vCPUs (AMD EPYC).", "rev-vdW-DF2 relaxation of a bulk metal in the DFT code, 2 runs (1 atoms): 9 to 11 s each on 8 vCPUs (AMD EPYC).", "rev-vdW-DF2 relaxation of a clean slab (10 atoms): 24 s on 16 vCPUs (AMD EPYC).", "rev-vdW-DF2 relaxation of whole layers, with the search for lower states, in the DFT code, 4 runs (11 to 13 atoms): 143 to 273 s each on 8 vCPUs (AMD EPYC).", "rev-vdW-DF2 relaxation of whole layers from a shifted start, with no symmetry, in the DFT code, 4 runs (11 to 13 atoms): 103 to 244 s each on 8 vCPUs (AMD EPYC).", "RPBE relaxation of a bulk metal in the DFT code, 2 runs (1 atoms): 8 to 10 s each on 8 vCPUs (AMD EPYC).", "RPBE relaxation of a clean slab (10 atoms): 34 s on 16 vCPUs (AMD EPYC).", "RPBE relaxation of whole layers, with the search for lower states, in the DFT code, 4 runs (11 to 13 atoms): 259 to 623 s each on 8 vCPUs (AMD EPYC, Intel Xeon).", "RPBE relaxation of whole layers from a shifted start, with no symmetry, in the DFT code, 4 runs (11 to 13 atoms): 180 to 248 s each on 8 vCPUs (AMD EPYC, Intel Xeon).", "r²SCAN+rVV10 single point of a clean slab, with the search for lower states, in the DFT code (10 atoms): 195 s on 16 vCPUs (AMD EPYC).", "r²SCAN+rVV10 states of a free atom in the DFT code (1 atoms): 323 s on 8 vCPUs (AMD EPYC).", "PBEsol single point of a clean slab, with the search for lower states, in the DFT code (10 atoms): 49 s on 16 vCPUs (AMD EPYC).", "PBEsol states of a free atom in the DFT code (1 atoms): 16 s on 8 vCPUs (AMD EPYC).", "rev-vdW-DF2 single point of a clean slab, with the search for lower states, in the DFT code (10 atoms): 58 s on 16 vCPUs (AMD EPYC).", "rev-vdW-DF2 states of a free atom in the DFT code (1 atoms): 41 s on 8 vCPUs (AMD EPYC).", "RPBE single point of a clean slab, with the search for lower states, in the DFT code (10 atoms): 94 s on 16 vCPUs (AMD EPYC).", "RPBE states of a free atom in the DFT code (1 atoms): 24 s on 8 vCPUs (AMD EPYC)."]}